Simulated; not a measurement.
{"reaction": "Al(CH3CH(CH3)O)(CH3)2 + GeH2 → Al(CH3CH(CH3)O)(GeH2CH3)(CH3)", "what": "Insertion in the gas: GeH2 inserts into the Al–CH3 bond.", "abbreviations": {"CH3CH(CH3)O": "isopropoxide"}, "about": "One reaction of two uncharged molecules in the gas. The first is a precursor for atomic layer or chemical vapour deposition, a fragment of one or the product of its earlier exchanges, and the other a co-reactant, etchant, by-product or radical that it may meet. Such reactions run where doses overlap, and are only analogues of those on a surface. The reaction was listed by rule, so the same pair may react faster in another way, and its molecules may never have been made. Each is taken as a monomer, though some, such as BH3 and many of Al's, dimerise. Formulas show which atoms are joined, and no multiple bonds.", "method": {"program": "PySCF 2.15.1, in Gaussian basis sets with density fitting. Elements beyond Kr have scalar-relativistic core potentials, and lighter ones no relativity.", "search": "The learned potential OrbMol-v2 searched each molecule's shapes, conformers and spins. It sought the path from random guesses with the bonds half made, and by drawing the free molecules together, and followed each saddle down on both sides. Isomers of one complex are taken to interconvert freely.", "structures": "The lowest few forms of each molecule and the lowest path's saddles were relaxed in ωB97X-D3(BJ), in def2-TZVP with def2-SVP on C and H. So were that path's intermediates, and the reactants' complex and the deepest one where the potential binds them by over 34 kJ/mol, in one whole spin. That functional also gave the harmonic vibrations (by finite differences), the dipoles, the Mayer bond orders and the Hirshfeld charges, whose free atoms are spherical, spin-restricted Hartree–Fock ones.", "energies": "Single points on those structures in def2-TZVPD, with no counterpoise correction. ωB97M-V is the main method, and each molecule has the spin that is lowest in it. Open shells are unrestricted, and so is a singlet saddle, pair's complex or molecule with a partly filled d shell, where ωB97X-D3(BJ) finds that lower. Those states were tested for stability only in that functional, from which the others start. The d⁰ molecules of Cr, Ru and Os were tested too, unless a doubt says otherwise, but are taken as open shells only where all four functionals prefer that by 8 kJ/mol or more, since exact exchange favours it. Other singlet molecules are restricted and untested. r²SCAN has no exact exchange, and usually puts barriers too low. Spin–orbit coupling is left out, but for the levels of free O, OH and halogen atoms, which are from separate first-order PBE0 runs in our DFT code.", "CCSD(T)": "On restricted Hartree–Fock orbitals with a frozen core, in def2-TZVPP, plus MP2's change on going to def2-QZVPP. It isn't extrapolated to a complete basis. Transition metals' outer s and p shells, and the d shells of Ga to Br and In to I, are correlated in these valence bases with no counterpoise correction, which overbinds their saddles and complexes (by up to 26 kJ/mol, or 39%, in a few tests in MP2).", "thermal_terms": "Ideal gases at 1 bar, of rigid rotors with unscaled harmonic vibrations, each in one conformer. The entropy of modes under about 100 cm⁻¹ is damped by Grimme's formula. All the methods share these terms.", "rates": "Transition-state theory from the free reactants over each saddle, with Eckart's tunnelling. That is in series with their meeting, as hard spheres 5 Å across, and with the products' parting, by detailed balance with such a meeting (or for a single product, with its falling apart at kT/h). They're forward rates, in the limit of high pressure, with any complex in a steady state. An error of 10 kJ/mol changes one eightfold at 300 °C. The shared entropies' error can be tenfold too, and isn't in the spread."}, "known_errors": ["Against measurements on small molecules, ωB97M-V missed three of our five marks. Its reaction enthalpies are off by 7 kJ/mol on average (8%) in 27 cases with no transition metal, which passed, and by 20 (24%) in 14 with one, which missed. Its 16 rates of abstraction are off threefold on average, which passed. Its 12 other rates are off twentyfold, and their changes between like cases by 106%, which missed. The worst are its only two of transition metals: Ti(NMe2)4 with NH3 is ten million times too slow, for no known reason, and Fe(CO)4 with H2, which changes spin, 20,000 times too fast. Its 20 activation energies are off by 7 kJ/mol (42%), which missed. In that order CCSD(T), which lacks that Ti case, is off by 6%, 16%, elevenfold, eightfold and 21%. Four more cases have no calculated rate. Nearly all the rates are of silanes and germanes, and none is of Mo, W, Ru, Rh or Ir, nor of an exchange between centres, a silylation, an addition to an oxo or a transfer of O.", "In 47 random cases with a rate, most of them small, a separate search from other random starts gave one over ten times higher in 1 (2%), by 300,000 times, and over ten times lower in 2.", "DFT refines only the potential's lowest saddle for a stage, unless that fails. "], "molecules": {"Al(CH3CH(CH3)O)(CH3)2": {"spin": "singlet", "reacting_bonds": ["Al–C 1.95 Å, order 1.08"], "charges_e": ["Al +0.61"], "dipole_D": 0.99, "symmetry_number": 1}, "GeH2": {"spin": "singlet", "dipole_D": 0.05, "symmetry_number": 2}, "Al(CH3CH(CH3)O)(GeH2CH3)(CH3)": {"spin": "singlet", "reacting_bonds": ["Al–Ge 2.46 Å, order 0.93", "Ge–C 1.97 Å, order 1.07"], "charges_e": ["Al +0.52", "Ge +0.12"], "dipole_D": 0.69, "symmetry_number": 1}}, "the_parted_bond_in_the_product": "Al–C 3.72 Å, order 0.00", "reaction_enthalpy_at_298_K_kJ_mol": {"ωB97M-V": -155.6, "PW6B95-D3(BJ)": -163.2, "PBE0-D3(BJ)": -180.3, "r²SCAN-D4": -180.7, "CCSD(T)": -172.8, "range": "25.1 kJ/mol, 15% of their mean size", "signs": "agree"}, "of_which_zero_point_kJ_mol": 17.6, "reaction_entropy_at_298_K_J_mol_K": -172.8, "ωB97M-V_reaction_free_energy_at_1_bar_kJ_mol": {"100 °C": -90.8, "200 °C": -73.2, "300 °C": -55.6, "400 °C": -38.1}, "paths": [{"whole_spin": "singlet", "tries": 100, "path": "The lowest found. A lower one may exist.", "stages": [{"no_barrier": "On the potential the free reactants can fall together into the product with no barrier. ωB97X-D3(BJ) single points at 27 places on that approach, from +3 to -193 kJ/mol over those molecules in their lowest spins, show none over 4 kJ/mol, though one between two of them wouldn't show, and that functional and basis tend to bind more than ωB97M-V does."}], "lowest_complexes_found": [{"what": "the reactants' complex", "enthalpy_over_the_free_reactants_at_298_K_kJ_mol": {"ωB97M-V": -144.8, "PW6B95-D3(BJ)": -153.0, "PBE0-D3(BJ)": -155.4, "r²SCAN-D4": -161.2, "range": "16.4 kJ/mol, 11% of their mean size", "signs": "agree"}, "entropy_at_298_K_J_mol_K": -183.7, "parting": ["Al–C 1.95 Å, order 1.11"], "forming": ["Al–Ge 2.78 Å, order 0.25", "Ge–C 4.00 Å, order 0.00"], "other_bonds_between_the_two": ["Al–H 1.81 Å, order 0.37", "O–Ge 2.02 Å, order 0.48"], "charge_on_the_first_reactants_atoms_e": 0.03}]}], "rates": {"no_saddle": "The methods enter only by the reaction's free energy, so their agreement says nothing of the rate's error.", "°C": [100, 200, 300, 400], "log10_rate_constant_cm3_per_molecule_and_s": {"hard spheres": [-9.5, -9.4, -9.4, -9.4]}, "ωB97M-V_log10_chance_per_collision": [0.0, 0.0, 0.0, 0.0], "ωB97M-V_limited_at_300_°C_by": "the reactants' meeting, so this is only a ceiling, and the need to line up can make the real rate far lower"}, "doubts": ["A single product has to lose its energy in collisions, so at a reactor's low pressure the rate can be far lower, or the product may fall apart in another way."], "run_times": ["search over shapes, conformers and spins, with the learned potential OrbMol-v2, 3 runs (3 to 23 atoms): 9 to 140 s each on 4 vCPUs (AMD EPYC, Intel Xeon).", "ωB97X-D3(BJ) relaxations and vibrations, and single points in four functionals, in PySCF, 2 runs (20 to 23 atoms): 726 to 2,064 s each on 8 vCPUs (AMD EPYC).", "ωB97X-D3(BJ) relaxations and vibrations, and single points in four functionals, in PySCF (3 atoms): 19 s on 4 vCPUs (AMD EPYC).", "search for a reaction's path, with the learned potential OrbMol-v2 (23 atoms): 609 s on 16 vCPUs (AMD EPYC).", "ωB97X-D3(BJ) single points along a path, in PySCF (23 atoms): 664 s on 8 vCPUs (AMD EPYC).", "ωB97X-D3(BJ) relaxation of a complex, its vibrations, and single points in four functionals, in PySCF (23 atoms): 1,733 s on 8 vCPUs (AMD EPYC).", "CCSD(T) in a triple-zeta basis, and MP2 in that and a quadruple-zeta one, in PySCF (20 atoms): 2,099 s on 16 vCPUs (Intel Xeon).", "CCSD(T) in a triple-zeta basis, and MP2 in that and a quadruple-zeta one, in PySCF (3 atoms): 7 s on 4 vCPUs (AMD EPYC).", "CCSD(T) in a triple-zeta basis, and MP2 in that and a quadruple-zeta one, in PySCF (23 atoms): 5,412 s on 32 vCPUs (AMD EPYC)."]}